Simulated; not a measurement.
{"material": "Pm-3m ThRh₃(100) on P-62m CaAgP(10-10)", "family": "metals on semiconductors and insulators", "design": {"substrate": "CaAgP", "film": "ThRh3", "fit": 1}, "method": "One abrupt interface between two stoichiometric slabs in vacuum, at 0 K, with the film strained to the substrate. Indices are on the axes of each space group's standard setting. Each crystal was relaxed beforehand in r²SCAN+rVV10 in VASP. The learned potential PET-MAD ranked its faces and endings, and with D3 chose the arrangement, and but for magnetic metals and some other magnets set the film's thinning and inner displacements and each slab's far face, which DFT holds as they are. r²SCAN+rVV10 in our DFT code (PAW, 480 eV, dipole correction) relaxed up to 6 Å on each side of the interface, and the same atoms of each slab alone, for up to three pairs of endings. The values are those of the pair with the highest work of separation less the cost of its two cuts, which is the potential's less what the bare slabs gain in DFT. Band edges are those of the unstrained bulk crystals in HSE06, plus any spin–orbit shift from r²SCAN in VASP, lined up by the atoms' potentials in each slab's middle, and followed to the interface along any field there.", "check_against_measurements": {"summary": "The barriers were compared with published measurements on 249 pairs, whatever face was measured and with a pair's two barriers related by its measured gap, and were 0.45 eV off for electrons and 0.53 for holes (root mean square), with the largest misses on wide gaps. Their differences between two substrates under one metal beat predicting none, though for electrons only narrowly without the gaps of over 5 eV, but those between two metals on one substrate didn't: they were 0.44 eV off against 0.38, though 70% of those measured at 0.2 eV or more had the right sign. The works were compared with those of 62 pairs, mostly from liquid drops on ceramics or glass and then raised by 28% (the median by which the solid metals' calculated surface energies exceed their liquids' measured surface tensions), and were 0.76 J/m² too high on average, most of all on nitrides, SiC and diamond, and their differences were worse than predicting none (1.04 against 0.54 J/m²). The dipole is unchecked. Where two metals' barriers were calculated to differ by 0.65 eV or more, the measured difference was typically a third of that, so a ranking of metals is the calculation's, and may not hold in real contacts. The 25 electron barriers that were calculated at 0.6 eV or less, with 1.5 eV or more for holes, were 0.5 eV too low on average. About a fifth of the library was added after this comparison: most of its magnets, ordered alloys and semimetals, every crystal of over 24 atoms, and those with Pr, Nd or a noble gas. Eleven electron barriers with those metals, seven of them Cr's, were then 0.77 eV off, or 0.43 without Cr on BN, which was 2.2 eV too low. Three more were stopped unfinished.", "properties": {"electron barrier": {"bar": "missed, with an error in a change of substrate of 0.63 eV, against a bar of 0.40 and 1.31 for predicting no change", "least_change_taken_as_resolved": "0.65 eV"}, "hole barrier": {"bar": "missed, with an error in a change of substrate of 0.80 eV, against a bar of 0.40 and 1.71 for predicting no change", "least_change_taken_as_resolved": "0.8 eV"}}, "failed": {"a barrier's change between two metals on one substrate": "an error of 0.44 eV, against a bar of 0.40 and 0.38 for predicting no change", "work of separation": "an error in a change of 1.04 J/m², against a bar of 0.45 and 0.54 for predicting no change"}}, "warnings": ["Nothing tests how far the two crystals would react in time, or whether this interface could be grown. Other faces, endings or oxygen contents can give very different values."], "caution": "Some of these results are doubtful; see the notes after them.", "substrate": {"formula": "CaAgP", "space_group": "P-62m", "lattice_lengths_A": [7.004, 7.004, 4.173], "face": "(10-10)", "cells_in_the_ending": 1, "outer_planes_before_relaxing": "Ag, P at 0.5 Å, Ca at 1.0 Å, Ca at 2.0 Å", "on_the_relaxed_bare_face": "each element's outermost atom lies at a depth of 0.0 Å for Ag, 0.3 Å for P and 0.5 Å for Ca", "hse06_gap_eV": 0.14, "r2scan_rvv10_gap_without_spin_orbit_coupling_eV": 0.08, "spin_orbit_coupling_included": true, "bare_ionisation_energy_eV": 3.71, "bare_electron_affinity_eV": 3.57}, "film": {"formula": "ThRh3", "space_group": "Pm-3m", "lattice_lengths_A": [4.095, 4.095, 4.095], "face": "(100)", "cells_in_the_ending": 1, "outer_planes_before_relaxing": "Rh₂, ThRh at 2.0 Å", "on_the_relaxed_bare_face": "each element's outermost atom lies at a depth of 0.0 Å for Rh and 2.5 Å for Th", "note": "The lattice lengths are the unstrained crystal's, and the bare levels the strained film's.", "bare_work_function_eV": 4.91}, "fit": "5 cells of ThRh₃(100) on 3 of CaAgP(10-10), with [010] along [0001], in 87.7 Å² and 168 atoms; the film is strained by +2.6% and +1.9% in the plane and −2.1% along its normal", "values": {"electron_barrier_eV": 0.17, "hole_barrier_eV": -0.03, "work_of_separation_J_per_m2": 3.65, "shortest_distance_across_A": 2.25, "interface_dipole_eV": 1.17}, "standard_errors": {"electron_barrier_eV": 0.2, "hole_barrier_eV": 0.2, "interface_dipole_eV": 0.2}, "definitions": {"electron_barrier_eV": "The substrate's conduction edge less the Fermi level.", "hole_barrier_eV": "The Fermi level less the substrate's valence edge.", "work_of_separation_J_per_m2": "The energy to part the interface into two relaxed slabs, with the film still strained.", "shortest_distance_across_A": "The shortest distance between an atom of the substrate and one of the film.", "interface_dipole_eV": "How far joining raises the film's levels against the substrate's, from where a common vacuum level puts them.", "standard_errors": "Rough allowances for tied endings, a field in a slab, charge in r²SCAN's bands or a semimetal's gap on the k-mesh. They aren't statistical, and leave out the method's own error."}, "search": ["the learned potential PET-MAD, with D3's dispersion, relaxed 48 placings of 6 pairs of endings, and has a work of separation of 4.04 J/m² for this one", "CaAgP ends, before relaxing and in one cell of its face, in Ag, P at 0.5 Å, Ca at 1.0 Å, Ca at 2.0 Å", "ThRh₃ ends, before relaxing and in one cell of its face, in Rh₂, ThRh at 2.0 Å"], "other_endings": ["in the same DFT with CaAgP ending in Ca, P at 0.5 Å, Ag at 1.0 Å, CaAgP at 2.5 Å, which ranks 0.25 J/m² behind: electron barrier 0.09 eV, hole barrier 0.05 eV, dipole +2.41 eV and work of separation 3.37 J/m², with a bare ionisation energy of 2.55 eV for CaAgP and Rh–P nearest across (its joined cell's furthest atom, of Ca, moved 2.26 Å; less sure, for charge in r²SCAN's own bands, a rearranged joined cell, a rearranged bare slab and the start of a reaction or of mixing)", "in the same DFT with CaAgP ending in CaAgP, Ag at 1.5 Å, P at 2.0 Å, Ca at 2.5 Å, which ranks 0.35 J/m² behind: electron barrier −0.04 eV, hole barrier 0.18 eV, dipole +1.78 eV and work of separation 3.29 J/m², with a bare ionisation energy of 3.31 eV for CaAgP and Rh–P nearest across (its joined cell's furthest atom, of P, moved 1.67 Å; less sure, for charge in r²SCAN's own bands, a negative barrier, a rearranged joined cell and a rearranged bare slab)"], "bonding": "shortest distance across 2.25 Å (Rh–P, the film's atom first); contacts within 1.17 times their covalent radii and 0.7 Å of both atoms' shortest: Rh–P 12.5 per nm² at 2.25–2.44 Å, Rh–Ag 13.7 per nm² at 2.54–2.97 Å, Rh–Ca 6.8 per nm² at 2.65–3.20 Å, Th–Ag 2.3 per nm² at 3.22 Å", "structure": {"cell_A": [[4.173, 0.0, 0.0], [0.0, 21.012, 0.0], [0.0, 0.0, 48.0]], "symbols": "Ca Ag P Ag P Ca Ca P Ag Ca Ag P Ag P Ca Ca P Ag Ca Ag P Ag P Ca Ca P Ag Ca Ag P Ag P Ca Ca P Ag Ca Ag P Ag P Ca Ca P Ag Ca Ag P Ag P Ca Ca P Ag Ca Ag P Ag P Ca Ca P Ag Ca Ag P Ag P Ca Ca P Ag Ca Ag P Ag P Ca Ca P Ag Ca Ag P Ag P Ca Ca P Ag Ca Ag P Ag P Ca Ca P Ag Ca Ag P Ag P Ca Ca P Ag Th Rh Rh Rh Th Rh Rh Rh Th Rh Rh Rh Th Rh Rh Rh Th Rh Rh Rh Th Rh Rh Rh Th Rh Rh Rh Th Rh Rh Rh Th Rh Rh Rh Th Rh Rh Rh Th Rh Rh Rh Th Rh Rh Rh Th Rh Rh Rh Th Rh Rh Rh Th Rh Rh Rh", "substrate_atoms": 108, "positions_from_the_learned_potential_A": [[4.17, 2.83, 7.01], [2.09, 5.46, 7.15], [0.0, 7.02, 7.0], [2.08, 0.91, 8.48], [2.09, 3.49, 8.88], [4.17, 5.59, 9.49], [4.17, 2.03, 10.51], [2.09, 7.0, 11.02], [2.09, 4.38, 11.49], [0.0, 6.39, 13.01], [2.09, 1.74, 13.01], [0.0, 3.5, 13.01], [2.09, 4.38, 14.54], [2.09, 0.0, 15.04], [0.0, 2.06, 15.52], [0.0, 5.56, 16.58], [2.09, 3.5, 17.06], [2.09, 0.88, 17.56], [0.0, 2.89, 19.08], [2.09, 5.25, 19.08], [0.0, 7.0, 19.08], [2.09, 0.88, 20.6], [2.09, 3.5, 21.1], [0.0, 5.56, 21.58], [0.0, 2.06, 22.64], [2.09, 7.0, 23.12], [2.09, 4.38, 23.62], [4.17, 6.44, 25.14], [2.08, 1.75, 25.11], [0.0, 3.51, 25.16], [2.09, 4.32, 26.58], [2.09, 0.07, 27.11], [4.17, 2.01, 27.65], [4.17, 5.19, 28.72], [2.08, 3.17, 29.55], [2.09, 0.79, 30.38], [4.17, 9.83, 7.01], [2.09, 12.47, 7.15], [0.0, 14.02, 7.0], [2.08, 7.92, 8.48], [2.09, 10.5, 8.88], [4.17, 12.6, 9.49], [4.17, 9.03, 10.51], [2.09, 14.01, 11.02], [2.09, 11.39, 11.49], [0.0, 13.4, 13.01], [2.09, 8.75, 13.01], [0.0, 10.51, 13.01], [2.09, 11.39, 14.54], [2.09, 7.0, 15.04], [0.0, 9.06, 15.52], [0.0, 12.56, 16.58], [2.09, 10.51, 17.06], [2.09, 7.88, 17.56], [0.0, 9.89, 19.08], [2.09, 12.25, 19.08], [0.0, 14.01, 19.08], [2.09, 7.88, 20.6], [2.09, 10.51, 21.1], [0.0, 12.56, 21.58], [0.0, 9.06, 22.64], [2.09, 14.01, 23.12], [2.09, 11.39, 23.62], [4.17, 13.35, 25.1], [2.09, 8.79, 25.25], [0.0, 10.45, 25.31], [2.09, 11.3, 26.81], [2.09, 6.88, 27.04], [4.17, 8.99, 28.22], [0.0, 12.72, 28.74], [2.09, 10.85, 29.84], [2.08, 7.05, 29.4], [4.17, 16.84, 7.01], [2.09, 19.47, 7.15], [0.0, 0.02, 7.0], [2.08, 14.92, 8.48], [2.09, 17.5, 8.88], [4.17, 19.6, 9.49], [4.17, 16.04, 10.51], [2.09, 21.01, 11.02], [2.09, 18.39, 11.49], [0.0, 20.4, 13.01], [2.09, 15.75, 13.01], [0.0, 17.51, 13.01], [2.09, 18.39, 14.54], [2.09, 14.01, 15.04], [0.0, 16.07, 15.52], [0.0, 19.57, 16.58], [2.09, 17.51, 17.06], [2.09, 14.89, 17.56], [0.0, 16.9, 19.08], [2.09, 19.25, 19.08], [0.0, 21.01, 19.08], [2.09, 14.89, 20.6], [2.09, 17.51, 21.1], [0.0, 19.57, 21.58], [0.0, 16.07, 22.64], [2.09, 21.01, 23.12], [2.09, 18.39, 23.62], [0.0, 20.45, 25.14], [2.09, 15.81, 25.06], [0.0, 17.58, 25.08], [2.08, 18.52, 26.64], [2.09, 14.0, 26.94], [0.0, 16.16, 27.51], [0.0, 20.05, 28.91], [2.09, 17.77, 29.07], [2.09, 14.82, 29.19], [0.01, 4.63, 41.0], [2.09, 2.52, 40.83], [0.0, 2.53, 39.03], [2.09, 4.63, 39.03], [0.0, 4.63, 37.0], [2.09, 2.53, 36.99], [0.0, 2.52, 34.92], [2.09, 4.61, 34.99], [0.0, 4.65, 32.99], [2.08, 2.52, 32.81], [4.17, 2.78, 30.59], [2.09, 4.87, 31.03], [0.01, 0.43, 41.0], [2.09, 19.33, 40.83], [0.0, 19.34, 39.03], [2.09, 0.42, 39.03], [0.0, 0.43, 37.0], [2.09, 19.34, 36.99], [0.0, 19.4, 35.01], [2.09, 0.57, 34.91], [0.0, 0.51, 32.81], [2.09, 19.42, 33.46], [0.0, 17.6, 30.03], [2.09, 19.14, 31.04], [0.01, 17.24, 41.0], [2.09, 15.13, 40.83], [0.0, 15.14, 39.03], [2.09, 17.23, 39.03], [0.0, 17.24, 37.0], [2.09, 15.14, 36.99], [0.0, 15.12, 35.02], [2.09, 17.19, 35.0], [0.01, 17.27, 32.98], [2.09, 15.01, 33.22], [0.0, 14.86, 31.12], [2.09, 16.46, 31.15], [0.01, 13.04, 41.0], [2.09, 10.93, 40.83], [0.0, 10.94, 39.03], [2.09, 13.03, 39.03], [0.0, 13.03, 37.0], [2.09, 10.94, 36.99], [0.0, 10.92, 35.03], [2.09, 12.97, 35.05], [0.0, 12.93, 33.02], [2.09, 10.91, 33.05], [0.0, 10.84, 30.87], [2.09, 12.85, 31.02], [0.01, 8.83, 41.0], [2.09, 6.72, 40.83], [0.0, 6.73, 39.03], [2.09, 8.83, 39.03], [0.0, 8.83, 37.0], [2.09, 6.73, 36.99], [0.0, 6.72, 35.03], [2.09, 8.84, 35.05], [0.01, 8.83, 33.05], [2.09, 6.76, 33.08], [4.17, 6.84, 31.17], [2.09, 8.94, 31.1]], "relaxed_positions_A": [[4.17, 2.83, 7.01], [2.09, 5.46, 7.15], [0.0, 7.02, 7.0], [2.08, 0.91, 8.48], [2.09, 3.49, 8.88], [4.17, 5.59, 9.49], [4.17, 2.03, 10.51], [2.09, 7.0, 11.02], [2.09, 4.38, 11.49], [0.0, 6.39, 13.01], [2.09, 1.74, 13.01], [0.0, 3.5, 13.01], [2.09, 4.38, 14.54], [2.09, 0.0, 15.04], [0.0, 2.06, 15.52], [0.0, 5.56, 16.58], [2.09, 3.5, 17.06], [2.09, 0.88, 17.56], [0.0, 2.89, 19.08], [2.09, 5.25, 19.08], [0.0, 7.0, 19.08], [2.09, 0.88, 20.6], [2.09, 3.5, 21.1], [0.0, 5.56, 21.58], [0.0, 2.06, 22.64], [2.09, 7.0, 23.12], [2.09, 4.38, 23.62], [4.17, 6.42, 25.14], [2.09, 1.75, 25.12], [0.0, 3.49, 25.16], [2.09, 4.35, 26.55], [2.09, 0.08, 27.1], [4.17, 2.02, 27.66], [4.17, 5.2, 28.77], [2.09, 3.18, 29.62], [2.09, 0.81, 30.45], [4.17, 9.83, 7.01], [2.09, 12.47, 7.15], [0.0, 14.02, 7.0], [2.08, 7.92, 8.48], [2.09, 10.5, 8.88], [4.17, 12.6, 9.49], [4.17, 9.03, 10.51], [2.09, 14.01, 11.02], [2.09, 11.39, 11.49], [0.0, 13.4, 13.01], [2.09, 8.75, 13.01], [0.0, 10.51, 13.01], [2.09, 11.39, 14.54], [2.09, 7.0, 15.04], [0.0, 9.06, 15.52], [0.0, 12.56, 16.58], [2.09, 10.51, 17.06], [2.09, 7.88, 17.56], [0.0, 9.89, 19.08], [2.09, 12.25, 19.08], [0.0, 14.01, 19.08], [2.09, 7.88, 20.6], [2.09, 10.51, 21.1], [0.0, 12.56, 21.58], [0.0, 9.06, 22.64], [2.09, 14.01, 23.12], [2.09, 11.39, 23.62], [4.17, 13.36, 25.11], [2.09, 8.78, 25.24], [0.0, 10.45, 25.31], [2.09, 11.37, 26.68], [2.09, 6.89, 27.04], [4.17, 8.98, 28.2], [0.0, 12.68, 28.77], [2.09, 10.8, 29.91], [2.09, 7.08, 29.39], [4.17, 16.84, 7.01], [2.09, 19.47, 7.15], [0.0, 0.02, 7.0], [2.08, 14.92, 8.48], [2.09, 17.5, 8.88], [4.17, 19.6, 9.49], [4.17, 16.04, 10.51], [2.09, 21.01, 11.02], [2.09, 18.39, 11.49], [0.0, 20.4, 13.01], [2.09, 15.75, 13.01], [0.0, 17.51, 13.01], [2.09, 18.39, 14.54], [2.09, 14.01, 15.04], [0.0, 16.07, 15.52], [0.0, 19.57, 16.58], [2.09, 17.51, 17.06], [2.09, 14.89, 17.56], [0.0, 16.9, 19.08], [2.09, 19.25, 19.08], [0.0, 21.01, 19.08], [2.09, 14.89, 20.6], [2.09, 17.51, 21.1], [0.0, 19.57, 21.58], [0.0, 16.07, 22.64], [2.09, 21.01, 23.12], [2.09, 18.39, 23.62], [0.0, 20.42, 25.14], [2.09, 15.8, 25.09], [0.0, 17.55, 25.1], [2.09, 18.52, 26.67], [2.09, 14.0, 26.97], [0.0, 16.19, 27.59], [0.0, 20.09, 28.91], [2.09, 17.75, 29.15], [2.09, 14.75, 29.22], [0.0, 4.6, 41.06], [2.09, 2.49, 40.89], [0.0, 2.5, 39.09], [2.09, 4.6, 39.09], [-0.0, 4.6, 37.06], [2.09, 2.5, 37.05], [0.0, 2.5, 35.0], [2.09, 4.58, 35.07], [0.0, 4.63, 33.05], [2.09, 2.53, 32.87], [4.17, 2.8, 30.66], [2.09, 4.91, 31.05], [0.0, 0.4, 41.06], [2.09, 19.3, 40.89], [0.0, 19.31, 39.09], [2.09, 0.4, 39.09], [-0.0, 0.4, 37.06], [2.09, 19.31, 37.05], [0.0, 19.36, 35.06], [2.09, 0.56, 34.95], [0.0, 0.5, 32.88], [2.09, 19.39, 33.53], [0.0, 17.76, 30.17], [2.09, 19.17, 31.13], [0.0, 17.21, 41.06], [2.09, 15.1, 40.89], [0.0, 15.11, 39.09], [2.09, 17.2, 39.09], [-0.0, 17.21, 37.06], [2.09, 15.11, 37.05], [0.0, 15.09, 35.06], [2.09, 17.19, 35.06], [0.0, 17.21, 33.02], [2.09, 15.03, 33.31], [0.0, 14.83, 31.14], [2.09, 16.41, 31.15], [0.0, 13.01, 41.06], [2.09, 10.9, 40.89], [0.0, 10.91, 39.09], [2.09, 13.0, 39.09], [-0.0, 13.01, 37.06], [2.09, 10.91, 37.05], [0.0, 10.89, 35.11], [2.09, 12.94, 35.1], [0.0, 12.92, 33.08], [2.09, 10.88, 33.14], [0.0, 10.79, 30.95], [2.09, 12.79, 31.06], [0.0, 8.8, 41.06], [2.09, 6.7, 40.89], [0.0, 6.71, 39.09], [2.09, 8.8, 39.09], [-0.0, 8.8, 37.06], [2.09, 6.7, 37.05], [0.0, 6.7, 35.1], [2.09, 8.82, 35.12], [0.0, 8.8, 33.12], [2.09, 6.72, 33.18], [4.17, 6.84, 31.2], [2.09, 8.91, 31.15]], "largest_force_eV_per_A": 0.033}, "notes_on_the_results": {"known_limit": "No atom of ThRh₃ moved so far in the joined cell, so that slab may have rearranged differently there, or not at all. Against measurements of liquid metals on crystals with a gap, this method's works of separation did worse than predicting no change. They are those of ideal, clean faces, and can be many times the measured ones, above all on diamond, SiC and nitrides.", "warnings": ["The Fermi level has reached r²SCAN's own valence band, whose carriers hold it back, so the barriers are less sure. The edges are read just behind the relaxed atoms.", "A negative barrier's size isn't reliable, since the edges were corrected after the charge had settled, and the k-mesh misses the band's extremum. It means that there is little or no barrier, and that the other is about the gap.", "The joined cell has rearranged, moving an atom of Rh in ThRh₃ by 2.2 Å, and another search could end elsewhere.", "The crystals have begun to react or mix, and the values include that. These atoms have lost at least half of their shortest bonds to their own crystal, and are bonded to the other: 1 Ag of CaAgP (from P to Rh).", "Alone, the slab of ThRh₃ has rearranged, moving an atom of Rh by 3.0 Å, much as in the joined cell. Its bare levels are that slab's, and the work is measured against it."]}, "run_times": ["structure search with the learned potential PET-MAD and D3 (168 atoms): 410 s on 16 vCPUs (AMD EPYC).", "r²SCAN+rVV10 potentials and edges of a bulk crystal in our DFT code (9 atoms): 7 s on 16 vCPUs (AMD EPYC).", "HSE06 band edges of a bulk crystal in our DFT code (9 atoms): 9 s on 16 vCPUs (AMD EPYC).", "r²SCAN+rVV10 relaxation of a slab in our DFT code, 7 runs (60 to 168 atoms): 119 to 3,319 s each on 16 vCPUs (AMD EPYC, Intel Xeon).", "r²SCAN+rVV10 single point of a slab in our DFT code, 3 runs (168 atoms): 487 to 765 s each on 60 vCPUs (Intel Xeon).", "r²SCAN+rVV10 single point of a slab in our DFT code, 4 runs (60 to 108 atoms): 108 to 204 s each on 16 vCPUs (AMD EPYC)."]}